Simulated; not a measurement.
{"series": "Wet etching by H₂PO₄⁻, with 3 further water molecules: Si–NHSiH₃, with NH₂ or OSiH₃ on the centre", "what_changes": "the number of OSiH₃ groups on the centre", "about": "These values are gathered from the members' own records, and the series may have further members that aren't given here. A pair of members is compared in the methods that have both. The methods disagree on it if two put it in opposite orders, each by more than any stated margin, and it's otherwise too close to tell if one is within that margin. Signs are counted likewise. A percentage is null where the mean size is within the margin. Agreement between methods doesn't show that they're right.", "quantities": [{"quantity": "the free-energy barrier at 25 °C, in kJ/mol, as the largest rise from the separate reactants, their complex or an intermediate", "methods_and_checks": ["Each cluster is a free molecule, whose name gives the bond that breaks after a dash, or as atoms 1 and 2 of its SMILES, and one step's rate isn't a film's etch rate. The functionals' values are def2-TZVPD single points by PySCF 2.15.1, in SMD water unless another continuum is named, on B3LYP-D4's structures, which a learned potential proposed, and with B3LYP-D4's vibrations. Any CCSD(T) is Psi4 1.11's DLPNO, with MP2's correction to the basis limit and ωB97M-V's solvation. The separate reactants are the cluster alone, and the etchant with its waters, each at 1 mol/L but for water, which is pure. Every method's barrier is along the path whose top is the lowest found by ωB97M-V, though it may start from a minimum beside that path, and every method's highest free energy is on that same path, which needn't be the lowest by the other methods. These calculations missed their check against measurements. ωB97M-V's barriers are 13 kJ/mol (17%) off on average for molecules in water, and order 49 of 53 clearly different pairs rightly, but its differences are about as far off as the measured ones are large. Against films' etch rates it's 27 kJ/mol (30%) off for Si, Ge and their compounds, and 44 (54%) too low for metals' oxides. It orders only 24 of 35 clear pairs of films rightly, and wrongly makes nitride faster than silica in dilute HF, and Ge slower than Si in H₂O₂."]}, {"quantity": "the path's highest free energy above the separate reactants at 25 °C, in kJ/mol", "methods_and_checks": ["Each cluster is a free molecule, whose name gives the bond that breaks after a dash, or as atoms 1 and 2 of its SMILES, and one step's rate isn't a film's etch rate. The functionals' values are def2-TZVPD single points by PySCF 2.15.1, in SMD water unless another continuum is named, on B3LYP-D4's structures, which a learned potential proposed, and with B3LYP-D4's vibrations. Any CCSD(T) is Psi4 1.11's DLPNO, with MP2's correction to the basis limit and ωB97M-V's solvation. The separate reactants are the cluster alone, and the etchant with its waters, each at 1 mol/L but for water, which is pure. Every method's barrier is along the path whose top is the lowest found by ωB97M-V, though it may start from a minimum beside that path, and every method's highest free energy is on that same path, which needn't be the lowest by the other methods. These calculations missed their check against measurements. ωB97M-V's barriers are 13 kJ/mol (17%) off on average for molecules in water, and order 49 of 53 clearly different pairs rightly, but its differences are about as far off as the measured ones are large. Against films' etch rates it's 27 kJ/mol (30%) off for Si, Ge and their compounds, and 44 (54%) too low for metals' oxides. It orders only 24 of 35 clear pairs of films rightly, and wrongly makes nitride faster than silica in dilute HF, and Ge slower than Si in H₂O₂."], "members": [{"member": "Si(NH₂)₃–NHSiH₃", "ωB97M-V": 29.6, "PBE0-D3(BJ)": 28.6, "r²SCAN-D4": 25.6, "LC-ωPBE-D3(BJ)": 24.2}, {"member": "Si(OSiH₃)(NH₂)₂–NHSiH₃", "ωB97M-V": 33.0, "PBE0-D3(BJ)": 28.3, "r²SCAN-D4": 24.6, "LC-ωPBE-D3(BJ)": 28.0, "ωB97M-V in C-PCM": 42.7}, {"member": "Si(OSiH₃)₂(NH₂)–NHSiH₃", "ωB97M-V": 40.5, "PBE0-D3(BJ)": 39.9, "r²SCAN-D4": 34.1, "LC-ωPBE-D3(BJ)": 39.6, "ωB97M-V in C-PCM": 45.4}, {"member": "Si(OSiH₃)₃–NHSiH₃", "ωB97M-V": 65.3, "PBE0-D3(BJ)": 59.0, "r²SCAN-D4": 54.3, "LC-ωPBE-D3(BJ)": 56.3, "ωB97M-V in C-PCM": 68.0}]}]}